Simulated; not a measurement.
{"series": "Adsorption of the chlorosilanes on α-cristobalite SiO₂(101) with 2.4 OSiMe₃ and 2.4 OH per nm²", "what_changes": "the number of Cl", "about": "These values are gathered from the members' own records, and the series may have further members that aren't given here. A pair of members is compared in the methods that have both. The methods disagree on it if two put it in opposite orders, each by more than any stated margin, and it's otherwise too close to tell if one is within that margin. Signs are counted likewise. A percentage is null where the mean size is within the margin. Agreement between methods doesn't show that they're right.", "quantities": [{"quantity": "adsorption energy, in eV", "methods_and_checks": ["Plane-wave PAW DFT, with one adsorbate in a periodic slab's cell. A learned potential proposed the poses, r²SCAN+rVV10 relaxed the best, and the other functionals took its lowest structure, which they relaxed again on metals and left as it was elsewhere, so another form may be lower in them. Each value is for the lowest structure found in which the adsorbate stays whole, counted from the clean slab and the free adsorbate, and is negative for binding. A member that reacted in every start, or in effect in its lowest structure, is missing. Reactions weren't searched for and no barrier was calculated, so a member with no remark on a lower product may be only metastable too. Members can also differ in their cell, as each one's coverage shows, and unlike surfaces in their slab's thickness and in how fully they're ended."], "members": [{"member": "SiH4", "note": "0.6 per nm²; no bond to the surface, reaching below the outermost atoms; its class is unchecked against measurements", "r²SCAN+rVV10": -0.28, "rev-vdW-DF2": -0.25, "RPBE-D3": -0.24, "HSE06-D3": -0.35, "ωB97M-V": -0.34}, {"member": "SiH2Cl2", "note": "0.6 per nm²; no bond to the surface, reaching below the outermost atoms; its class is unchecked against measurements; its own record has a doubt", "r²SCAN+rVV10": -0.45, "rev-vdW-DF2": -0.38, "RPBE-D3": -0.35, "HSE06-D3": -0.54, "ωB97M-V": -0.56}, {"member": "SiHCl3", "note": "0.6 per nm²; no bond to the surface, reaching below the outermost atoms; its class is unchecked against measurements", "r²SCAN+rVV10": -0.38, "rev-vdW-DF2": -0.35, "RPBE-D3": -0.38, "HSE06-D3": -0.48, "ωB97M-V": -0.44}, {"member": "SiCl4", "note": "0.6 per nm²; no bond to the surface; its class is unchecked against measurements; its own record has a doubt", "r²SCAN+rVV10": -0.37, "rev-vdW-DF2": -0.34, "RPBE-D3": -0.36, "HSE06-D3": -0.46, "ωB97M-V": -0.44}], "agreement": {"margin": 0.05, "all methods": {"on_each_member's_sign": {"agree": 4, "disagree": 0}, "on_each_pair's_order": {"agree": 3, "disagree": 0, "too_close_to_tell": 3}}, "rev-vdW-DF2 against r²SCAN+rVV10": {"on_each_member's_sign": {"agree": 4, "disagree": 0}, "on_each_pair's_order": {"agree": 3, "disagree": 0, "too_close_to_tell": 3}, "mean_difference": 0.04, "mean_absolute_difference_as_percent_of_the_mean_size": 10.8, "mean_absolute_difference_in_changes_between_members_as_percent_of_their_mean_size": 23.1}, "RPBE-D3 against r²SCAN+rVV10": {"on_each_member's_sign": {"agree": 4, "disagree": 0}, "on_each_pair's_order": {"agree": 3, "disagree": 0, "too_close_to_tell": 3}, "mean_difference": 0.0375, "mean_absolute_difference_as_percent_of_the_mean_size": 10.1, "mean_absolute_difference_in_changes_between_members_as_percent_of_their_mean_size": 63.5}, "HSE06-D3 against r²SCAN+rVV10": {"on_each_member's_sign": {"agree": 4, "disagree": 0}, "on_each_pair's_order": {"agree": 5, "disagree": 0, "too_close_to_tell": 1}, "mean_difference": -0.0875, "mean_absolute_difference_as_percent_of_the_mean_size": 23.6, "mean_absolute_difference_in_changes_between_members_as_percent_of_their_mean_size": 17.3}, "ωB97M-V against r²SCAN+rVV10": {"on_each_member's_sign": {"agree": 4, "disagree": 0}, "on_each_pair's_order": {"agree": 5, "disagree": 0, "too_close_to_tell": 1}, "mean_difference": -0.075, "mean_absolute_difference_as_percent_of_the_mean_size": 20.3, "mean_absolute_difference_in_changes_between_members_as_percent_of_their_mean_size": 30.8}}}]}